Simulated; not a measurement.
{"material": "Fd-3m MgAl₂O₄(100) on Fm-3m NaCl(100)", "family": "junctions of semiconductors and insulators", "design": {"substrate": "NaCl", "film": "MgAl2O4", "fit": 1}, "method": "One abrupt interface between two stoichiometric slabs in vacuum, at 0 K, with the film strained to the substrate. Indices are on the axes of each space group's standard setting. Each crystal was relaxed beforehand in r²SCAN+rVV10 in VASP. The learned potential PET-MAD ranked its faces and endings, and with D3 chose the arrangement, and but for magnetic metals and some other magnets set the film's thinning and inner displacements and each slab's far face, which DFT holds as they are. r²SCAN+rVV10 in our DFT code (PAW, 480 eV, dipole correction) relaxed up to 6 Å on each side of the interface, and the same atoms of each slab alone, for up to three pairs of endings. The values are those of the pair with the highest work of separation less the cost of its two cuts, which is the potential's less what the bare slabs gain in DFT. That pair's bare film is then compared, by its shape, with a table, made once beforehand, of the substrates that this library's calculations relaxed for the same cut of its face. Here the most like of them lies clearly above the lowest in a cell that tiles this one, of those with no more paired anions. So the film is also started from that lowest slab, strained to fit, and relaxed and run in the same way as the search's. It ends 0.79 J/m² lower, so the work of separation, the film's bare levels and the dipole are that film's. The field that carries the film's band edges to the interface in the joined cell is still fitted with the search's own film. Band edges are those of the unstrained bulk crystals in HSE06, plus any spin–orbit shift, lined up by the atoms' potentials in each slab's middle, and followed to the interface along any field there.", "check_against_measurements": {"summary": "The valence offsets were compared with published measurements on 103 pairs, whatever face was measured, and the conduction offsets on 40, many of them derived from measured gaps. They were 0.91 and 0.93 eV off (root mean square). Half of the valence offsets were within 0.38 eV, but 19 missed by over 1 eV, and the worst by 3.9 eV. Sorted afterwards, those with a face that is said to be made neutral by a partly filled plane, or with a warning of a field, did no better than predicting no change, and those with a gap of over 6 eV were about 1.2 eV off. The work and the dipole are unchecked. About a fifth of the library was added after this comparison: most of its magnets, ordered alloys and semimetals, every crystal of over 24 atoms, and those with Pr, Nd or a noble gas.", "properties": {"valence offset": {"bar": "missed, with a mean error in a change of 0.92 eV, against a bar of 0.35 and 1.76 for predicting no change", "least_change_taken_as_resolved": "0.95 eV"}, "conduction offset": {"bar": "missed, with a mean error in a change of 0.70 eV, against a bar of 0.35 and 1.42 for predicting no change", "least_change_taken_as_resolved": "0.95 eV"}}}, "known_limit": "Our DFT code often warns that a k-mesh, which is shifted off Γ, lacks the crystal's symmetry. For 107 bulk crystals with that warning, the HSE06 gaps were within 0.1 eV of VASP's. Its effect on the slabs is untested.", "warnings": ["Nothing tests how far the two crystals would react in time, or whether this interface could be grown. Other faces, endings or oxygen contents can give very different values."], "caution": "Some of these results are doubtful; see the notes after them.", "substrate": {"formula": "NaCl", "space_group": "Fm-3m", "lattice_lengths_A": [5.551, 5.551, 5.551], "face": "(100)", "cells_in_the_ending": 1, "outer_planes_before_relaxing": "NaCl, NaCl at 2.8 Å", "on_the_relaxed_bare_face": "each element's outermost atom lies at a depth of 0.0 Å for Cl and 0.1 Å for Na", "hse06_gap_eV": 6.69, "r2scan_rvv10_gap_without_spin_orbit_coupling_eV": 6.02, "spin_orbit_coupling_included": false, "bare_ionisation_energy_eV": 7.54, "bare_electron_affinity_eV": 0.86}, "film": {"formula": "MgAl2O4", "space_group": "Fd-3m", "lattice_lengths_A": [8.062, 8.062, 8.062], "face": "(100)", "cells_in_the_ending": 1, "outer_planes_before_relaxing": "AlO₂, Mg at 1.1 Å, Al₂O₄ at 2.1 Å (the cut goes through a plane of Al₂O₄, and leaves it partly filled, with AlO₂)", "on_the_relaxed_bare_face": "each element's outermost atom lies at a depth of 0.0 Å for O, 1.0 Å for Al and 1.2 Å for Mg", "note": "The lattice lengths are the unstrained crystal's, and the bare levels the strained film's.", "hse06_gap_eV": 7.27, "r2scan_rvv10_gap_without_spin_orbit_coupling_eV": 6.22, "spin_orbit_coupling_included": false, "bare_ionisation_energy_eV": 9.13, "bare_electron_affinity_eV": 1.86}, "fit": "1 cell of MgAl₂O₄(100) on 2 of NaCl(100), with [01-1] along [001], in 30.8 Å² and 91 atoms; the film is strained by −2.6% and −2.6% in the plane and +2.9% along its normal", "values": {"valence_offset_eV": null, "conduction_offset_eV": null, "work_of_separation_J_per_m2": null, "shortest_distance_across_A": null, "interface_dipole_eV": null, "alignment": null}, "standard_errors": {}, "definitions": {"valence_offset_eV": "The film's valence edge less the substrate's.", "conduction_offset_eV": "The film's conduction edge less the substrate's.", "work_of_separation_J_per_m2": "The energy to part the interface into two relaxed slabs, with the film still strained.", "shortest_distance_across_A": "The shortest distance between an atom of the substrate and one of the film.", "interface_dipole_eV": "How far joining raises the film's levels against the substrate's, from where a common vacuum level puts them."}, "search": ["NaCl ends, before relaxing and in one cell of its face, in NaCl, NaCl at 2.8 Å", "MgAl₂O₄ ends, before relaxing and in one cell of its face, in AlO₂, Mg at 1.1 Å, Al₂O₄ at 2.1 Å (the cut goes through a plane of Al₂O₄, and leaves it partly filled, with AlO₂)"], "other_endings": [], "bonding": null, "structure": {"cell_A": [[3.925, 3.925, 0.0], [-3.925, 3.925, 0.0], [0.0, 0.0, 51.2]], "symbols": "Na Cl Na Cl Na Cl Na Cl Na Cl Na Cl Na Cl Na Cl Na Cl Na Cl Na Cl Na Cl Na Cl Na Cl O Al O Mg O O Al Al O O Mg O O Al Al O O Mg O O Al Al O O Mg O O Al Al O O Mg O O Al Al O O Mg O O Al Al O O Mg O O Al Al O O Mg O O Al Al O O Mg O Al O", "substrate_atoms": 28, "positions_from_the_learned_potential_A": [[-3.92, 3.92, 6.76], [-1.96, 5.89, 6.65], [-1.95, 5.89, 9.47], [0.0, 3.92, 9.5], [0.0, 0.0, 12.26], [1.96, 1.96, 12.26], [1.96, 1.96, 15.04], [-0.0, 3.93, 15.04], [0.0, 0.0, 17.82], [1.96, 1.96, 17.82], [1.93, 1.93, 20.56], [3.9, 3.9, 20.66], [3.82, 3.86, 23.49], [1.82, 1.98, 23.55], [0.0, 3.92, 6.76], [-1.96, 1.96, 6.65], [-1.95, 1.97, 9.47], [-3.92, 3.92, 9.5], [0.0, 3.93, 12.26], [1.96, 5.89, 12.26], [-1.96, 1.96, 15.04], [3.93, 3.93, 15.04], [0.0, 3.93, 17.82], [1.96, 5.89, 17.82], [-1.94, 2.0, 20.6], [0.02, 3.95, 20.56], [0.17, 4.05, 23.22], [-1.82, 2.09, 23.39], [0.23, 7.02, 44.55], [-0.17, 0.62, 43.89], [-0.79, 2.2, 43.96], [1.16, 5.96, 43.32], [1.84, 2.67, 42.27], [0.23, 0.82, 42.15], [-0.01, 2.8, 42.23], [-1.87, 4.84, 41.87], [-1.85, 2.95, 41.82], [-0.03, 4.71, 42.13], [2.97, 3.67, 41.04], [-1.71, 4.74, 40.05], [0.02, 2.92, 40.15], [0.15, 4.76, 39.96], [-1.84, 2.81, 39.97], [2.0, 4.84, 39.84], [0.2, 6.64, 39.83], [1.06, 1.86, 38.93], [-1.93, 2.71, 38.05], [0.21, 4.85, 38.05], [0.12, 6.72, 37.9], [2.09, 4.76, 37.9], [2.18, 2.88, 37.76], [0.04, 0.75, 37.76], [-0.86, 3.78, 36.87], [2.17, 4.67, 35.97], [0.04, 6.81, 35.97], [0.13, 0.84, 35.83], [2.09, 2.8, 35.83], [-1.92, 4.85, 35.69], [0.21, 2.71, 35.69], [1.11, 5.74, 34.79], [2.0, 2.71, 33.9], [0.21, 0.92, 33.9], [0.12, 2.8, 33.76], [-1.84, 4.76, 33.76], [-1.75, 2.88, 33.61], [0.04, 4.68, 33.61], [3.07, 3.78, 32.72], [-1.75, 4.67, 31.83], [0.04, 2.89, 31.83], [0.13, 4.76, 31.68], [-1.84, 2.8, 31.68], [2.0, 4.85, 31.54], [0.21, 6.64, 31.54], [1.06, 1.77, 30.65], [-1.91, 2.72, 29.74], [0.21, 4.83, 29.76], [0.12, 6.71, 29.62], [2.09, 4.79, 29.61], [2.13, 2.91, 29.55], [0.01, 0.72, 29.45], [-0.79, 3.73, 28.5], [2.14, 4.61, 27.52], [-0.03, 6.71, 27.77], [0.11, 0.71, 27.4], [1.98, 2.77, 27.75], [-1.87, 4.9, 27.37], [0.23, 2.54, 27.39], [0.95, 5.79, 26.3], [-3.31, 3.88, 25.63], [-1.74, 4.61, 25.56], [-0.09, 4.6, 25.29]], "relaxed_positions_A": [[-3.92, 3.92, 6.76], [-1.96, 5.89, 6.65], [-1.95, 5.89, 9.47], [0.0, 3.92, 9.5], [0.0, 0.0, 12.26], [1.96, 1.96, 12.26], [1.96, 1.96, 15.04], [0.0, 3.93, 15.04], [0.0, 0.0, 17.82], [1.96, 1.96, 17.82], [1.94, 1.94, 20.6], [3.91, 3.9, 20.63], [3.81, 3.85, 23.51], [1.82, 1.96, 23.5], [0.0, 3.92, 6.76], [-1.96, 1.96, 6.65], [-1.95, 1.97, 9.47], [-3.92, 3.92, 9.5], [0.0, 3.93, 12.26], [1.96, 5.89, 12.26], [-1.96, 1.96, 15.04], [3.93, 3.93, 15.04], [0.0, 3.93, 17.82], [1.96, 5.89, 17.82], [-1.93, 2.0, 20.61], [0.03, 3.96, 20.54], [0.16, 4.04, 23.23], [-1.82, 2.08, 23.35], [0.23, 7.02, 44.59], [-0.17, 0.62, 43.93], [-0.8, 2.2, 44.0], [1.16, 5.95, 43.36], [1.83, 2.67, 42.31], [0.23, 0.82, 42.19], [-0.01, 2.8, 42.27], [-1.87, 4.84, 41.91], [-1.85, 2.95, 41.86], [-0.03, 4.7, 42.17], [2.96, 3.67, 41.08], [-1.72, 4.74, 40.09], [0.02, 2.92, 40.19], [0.15, 4.76, 40.0], [-1.84, 2.81, 40.01], [2.0, 4.84, 39.88], [0.2, 6.64, 39.87], [1.06, 1.86, 38.97], [-1.93, 2.71, 38.09], [0.21, 4.84, 38.09], [0.12, 6.72, 37.94], [2.08, 4.76, 37.94], [2.17, 2.88, 37.8], [0.03, 0.75, 37.8], [-0.86, 3.78, 36.91], [2.17, 4.67, 36.01], [0.04, 6.81, 36.01], [0.12, 0.84, 35.87], [2.09, 2.8, 35.87], [-1.92, 4.85, 35.73], [0.21, 2.71, 35.73], [1.1, 5.74, 34.83], [2.0, 2.71, 33.94], [0.21, 0.92, 33.94], [0.12, 2.8, 33.8], [-1.84, 4.76, 33.8], [-1.75, 2.88, 33.65], [0.03, 4.68, 33.65], [3.07, 3.78, 32.76], [-1.76, 4.67, 31.87], [0.04, 2.89, 31.87], [0.12, 4.76, 31.72], [-1.84, 2.8, 31.72], [2.0, 4.85, 31.58], [0.21, 6.64, 31.58], [1.06, 1.77, 30.69], [-1.92, 2.72, 29.77], [0.2, 4.83, 29.79], [0.12, 6.71, 29.66], [2.09, 4.79, 29.65], [2.12, 2.91, 29.58], [0.01, 0.72, 29.47], [-0.79, 3.72, 28.53], [2.13, 4.61, 27.55], [-0.04, 6.71, 27.8], [0.1, 0.71, 27.43], [1.98, 2.77, 27.78], [-1.87, 4.89, 27.4], [0.23, 2.54, 27.41], [0.94, 5.78, 26.34], [-3.31, 3.88, 25.65], [-1.75, 4.61, 25.59], [-0.11, 4.62, 25.29]], "largest_force_eV_per_A": 0.04}, "notes_on_the_results": {"warnings": ["MgAl₂O₄'s bare levels, and so the dipole, are those of its partly filled plane, and may be far from a real surface's. So may the line-up, where the crystals hardly bond.", "Alone, the slab of MgAl₂O₄ has rearranged, moving an atom of O by 2.7 Å. Its bare levels are that slab's, and the work is measured against it.", "The joined cell is the search's own, and wasn't started again from the lower bare film, so it may not be the lowest. A lower one would have a higher work, and could have another line-up and dipole.", "The comparison with measurements had each search's own bare slabs and joined cell, so it doesn't test a work that is found this way."], "why_null": "Values of valence_offset_eV, conduction_offset_eV, work_of_separation_J_per_m2, shortest_distance_across_A, interface_dipole_eV, alignment and bonding that aren't known to be sound are left out."}, "run_times": ["structure search with the learned potential PET-MAD and D3 (91 atoms): 262 s on 16 vCPUs (AMD EPYC).", "r²SCAN+rVV10 potentials and edges of a bulk crystal in our DFT code, 2 runs (2 to 14 atoms): 4 s each on 16 vCPUs (AMD EPYC).", "HSE06 band edges of a bulk crystal in our DFT code, 2 runs (2 to 14 atoms): 5 to 11 s each on 16 vCPUs (Intel Xeon).", "r²SCAN+rVV10 relaxation of a slab in our DFT code, 3 runs (28 to 91 atoms): 20 to 167 s each on 16 vCPUs (AMD EPYC).", "r²SCAN+rVV10 single point of a slab in our DFT code, 3 runs (28 to 91 atoms): 7 to 79 s each on 16 vCPUs (AMD EPYC).", "r²SCAN+rVV10 relaxation of the film that starts from the table's slab in our DFT code (63 atoms): 138 s on 16 vCPUs (Intel Xeon).", "r²SCAN+rVV10 single point of the film that starts from the table's slab in our DFT code (63 atoms): 26 s on 16 vCPUs (Intel Xeon).", "HSE06 band edges of NaCl, at listed points and over the zone, in our DFT code (2 atoms): 6 s on 16 vCPUs (AMD EPYC).", "HSE06 band edges of MgAl₂O₄, at listed points and over the zone, in our DFT code (14 atoms): 17 s on 16 vCPUs (AMD EPYC)."]}